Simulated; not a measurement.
{"series": "On Mo(110) with an adatom, one Mo atom takes 1 of an anionic ligand", "what_changes": "the ligand", "about": "These values are gathered from the members' own records, and the series may have further members that aren't given here. A pair of members is compared in the methods that have both. The methods disagree on it if two put it in opposite orders, each by more than any stated margin, and it's otherwise too close to tell if one is within that margin. Signs are counted likewise. A percentage is null where the mean size is within the margin. Agreement between methods doesn't show that they're right.", "quantities": [{"quantity": "the energy to take up the last ligand from its acid, in eV", "methods_and_checks": ["A model of a step in thermal atomic layer etching. Materials and reagents are varied systematically, so this pair needn't be a known or workable etch. Each value is the energy of its equation's right side less the left, so a large positive one is a very unfavourable step. What isn't in square brackets is a gas. Each gas is the one written molecule, though some would condense or form dimers, as those of Al and Ga do strongly. Plane-wave PAW DFT, with no zero-point terms. Learned potentials proposed the structures, r²SCAN+rVV10 converged them, and any other method is a single point on those. RPBE has no dispersion term, so can put a state that dispersion binds, as it does a large adsorbed molecule, far too high. This sort of step hasn't been checked against measurements on surfaces."], "members": [{"member": "HCOO", "note": "[surface] + HCOOH → [Mo with 1 HCOO] + 0.5 H₂. A ligand's carbon atoms bond to the terrace.", "r²SCAN+rVV10": -2.4, "rev-vdW-DF2": -2.14, "RPBE": -1.23}, {"member": "acac", "note": "[surface] + Hacac → [Mo with 1 acac] + 0.5 H₂. A ligand's carbon atoms bond to the terrace. The surface has reduced one acac or more, by their Bader charges. acac is acetylacetonate. By a learned potential, the surface with 1 acac on its Mo atom is metastable by about 1.5 eV.", "r²SCAN+rVV10": -3.06, "rev-vdW-DF2": -2.71, "RPBE": -0.78}, {"member": "hfac", "note": "[surface] + Hhfac → [Mo with 1 hfac] + 0.5 H₂. A ligand's carbon atoms bond to the terrace. The surface has reduced one hfac or more, by their Bader charges. hfac is hexafluoroacetylacetonate.", "r²SCAN+rVV10": -3.88, "rev-vdW-DF2": -3.37, "RPBE": -1.21}], "agreement": {"margin": 0.03, "all methods but RPBE": {"on_each_member's_sign": {"agree": 3, "disagree": 0}, "on_each_pair's_order": {"agree": 3, "disagree": 0}}, "all methods": {"on_each_member's_sign": {"agree": 3, "disagree": 0}, "on_each_pair's_order": {"agree": 1, "disagree": 1, "too_close_to_tell": 1}}, "rev-vdW-DF2 against r²SCAN+rVV10": {"on_each_member's_sign": {"agree": 3, "disagree": 0}, "on_each_pair's_order": {"agree": 3, "disagree": 0}, "mean_difference": 0.373, "mean_absolute_difference_as_percent_of_the_mean_size": 12.0, "mean_absolute_difference_in_changes_between_members_as_percent_of_their_mean_size": 16.9}, "RPBE against r²SCAN+rVV10": {"on_each_member's_sign": {"agree": 3, "disagree": 0}, "on_each_pair's_order": {"agree": 1, "disagree": 1, "too_close_to_tell": 1}, "mean_difference": 2.04, "mean_absolute_difference_as_percent_of_the_mean_size": 65.5, "mean_absolute_difference_in_changes_between_members_as_percent_of_their_mean_size": 101.4}}}, {"quantity": "the energy for the atom to leave with its ligands, in eV", "methods_and_checks": ["A model of a step in thermal atomic layer etching. Materials and reagents are varied systematically, so this pair needn't be a known or workable etch. Each value is the energy of its equation's right side less the left, so a large positive one is a very unfavourable step. What isn't in square brackets is a gas. Each gas is the one written molecule, though some would condense or form dimers, as those of Al and Ga do strongly. Plane-wave PAW DFT, with no zero-point terms. Learned potentials proposed the structures, r²SCAN+rVV10 converged them, and any other method is a single point on those. RPBE has no dispersion term, so can put a state that dispersion binds, as it does a large adsorbed molecule, far too high. This sort of step hasn't been checked against measurements on surfaces."], "members": [{"member": "HCOO", "note": "[Mo with 1 HCOO] → [flat surface] + Mo(HCOO). A ligand's carbon atoms bond to the terrace.", "r²SCAN+rVV10": 6.4, "rev-vdW-DF2": 6.86, "RPBE": 5.19}, {"member": "acac", "note": "[Mo with 1 acac] → [flat surface] + Mo(acac). A ligand's carbon atoms bond to the terrace. The surface has reduced one acac or more, by their Bader charges. In r²SCAN+rVV10 another spin of Mo(acac) lies within 0.3 eV, which the other methods didn't calculate and may prefer. By a learned potential, the surface with 1 acac on its Mo atom is metastable by about 1.5 eV.", "r²SCAN+rVV10": 6.87, "rev-vdW-DF2": 6.86, "RPBE": 4.39}, {"member": "hfac", "note": "[Mo with 1 hfac] → [flat surface] + Mo(hfac). A ligand's carbon atoms bond to the terrace. The surface has reduced one hfac or more, by their Bader charges.", "r²SCAN+rVV10": 7.0, "rev-vdW-DF2": 6.91, "RPBE": 4.24}], "agreement": {"margin": 0.03, "all methods but RPBE": {"on_each_member's_sign": {"agree": 3, "disagree": 0}, "on_each_pair's_order": {"agree": 2, "disagree": 0, "too_close_to_tell": 1}}, "all methods": {"on_each_member's_sign": {"agree": 3, "disagree": 0}, "on_each_pair's_order": {"agree": 0, "disagree": 3}}, "rev-vdW-DF2 against r²SCAN+rVV10": {"on_each_member's_sign": {"agree": 3, "disagree": 0}, "on_each_pair's_order": {"agree": 2, "disagree": 0, "too_close_to_tell": 1}, "mean_difference": 0.12, "mean_absolute_difference_as_percent_of_the_mean_size": 2.8, "mean_absolute_difference_in_changes_between_members_as_percent_of_their_mean_size": 91.7}, "RPBE against r²SCAN+rVV10": {"on_each_member's_sign": {"agree": 3, "disagree": 0}, "on_each_pair's_order": {"agree": 0, "disagree": 3}, "mean_difference": -2.15, "mean_absolute_difference_as_percent_of_the_mean_size": 31.8, "mean_absolute_difference_in_changes_between_members_as_percent_of_their_mean_size": 258.3}}}, {"quantity": "the energy of the whole removal from this site, in eV", "methods_and_checks": ["A model of a step in thermal atomic layer etching. Materials and reagents are varied systematically, so this pair needn't be a known or workable etch. Each value is the energy of its equation's right side less the left, so a large positive one is a very unfavourable step. What isn't in square brackets is a gas. Each gas is the one written molecule, though some would condense or form dimers, as those of Al and Ga do strongly. Plane-wave PAW DFT, with no zero-point terms. Learned potentials proposed the structures, r²SCAN+rVV10 converged them, and any other method is a single point on those. RPBE has no dispersion term, so can put a state that dispersion binds, as it does a large adsorbed molecule, far too high. This sort of step hasn't been checked against measurements on surfaces."], "members": [{"member": "HCOO", "note": "[surface] + HCOOH → [flat surface] + Mo(HCOO) + 0.5 H₂.", "r²SCAN+rVV10": 4.01, "rev-vdW-DF2": 4.73, "RPBE": 3.96}, {"member": "acac", "note": "[surface] + Hacac → [flat surface] + Mo(acac) + 0.5 H₂. In r²SCAN+rVV10 another spin of Mo(acac) lies within 0.3 eV, which the other methods didn't calculate and may prefer.", "r²SCAN+rVV10": 3.81, "rev-vdW-DF2": 4.15, "RPBE": 3.62}, {"member": "hfac", "note": "[surface] + Hhfac → [flat surface] + Mo(hfac) + 0.5 H₂.", "r²SCAN+rVV10": 3.13, "rev-vdW-DF2": 3.54, "RPBE": 3.03}], "agreement": {"margin": 0.03, "all methods but RPBE": {"on_each_member's_sign": {"agree": 3, "disagree": 0}, "on_each_pair's_order": {"agree": 3, "disagree": 0}}, "all methods": {"on_each_member's_sign": {"agree": 3, "disagree": 0}, "on_each_pair's_order": {"agree": 3, "disagree": 0}}, "rev-vdW-DF2 against r²SCAN+rVV10": {"on_each_member's_sign": {"agree": 3, "disagree": 0}, "on_each_pair's_order": {"agree": 3, "disagree": 0}, "mean_difference": 0.49, "mean_absolute_difference_as_percent_of_the_mean_size": 13.4, "mean_absolute_difference_in_changes_between_members_as_percent_of_their_mean_size": 43.2}, "RPBE against r²SCAN+rVV10": {"on_each_member's_sign": {"agree": 3, "disagree": 0}, "on_each_pair's_order": {"agree": 3, "disagree": 0}, "mean_difference": -0.113, "mean_absolute_difference_as_percent_of_the_mean_size": 3.1, "mean_absolute_difference_in_changes_between_members_as_percent_of_their_mean_size": 15.9}}}, {"quantity": "the energy of the whole removal from the bulk crystal, in eV", "methods_and_checks": ["A model of a step in thermal atomic layer etching. Materials and reagents are varied systematically, so this pair needn't be a known or workable etch. Each value is the energy of its equation's right side less the left, so a large positive one is a very unfavourable step. What isn't in square brackets is a gas. Each gas is the one written molecule, though some would condense or form dimers, as those of Al and Ga do strongly. Plane-wave PAW DFT, with no zero-point terms. Learned potentials proposed the structures, r²SCAN+rVV10 converged them, and any other method is a single point on those. RPBE has no dispersion term, so can put a state that dispersion binds, as it does a large adsorbed molecule, far too high. This sort of step hasn't been checked against measurements on surfaces."], "members": [{"member": "HCOO", "note": "[Mo's share of the crystal] + HCOOH → Mo(HCOO) + 0.5 H₂.", "r²SCAN+rVV10": 4.94, "rev-vdW-DF2": 5.61, "RPBE": 4.73}, {"member": "acac", "note": "[Mo's share of the crystal] + Hacac → Mo(acac) + 0.5 H₂. In r²SCAN+rVV10 another spin of Mo(acac) lies within 0.3 eV, which the other methods didn't calculate and may prefer.", "r²SCAN+rVV10": 4.74, "rev-vdW-DF2": 5.03, "RPBE": 4.39}, {"member": "hfac", "note": "[Mo's share of the crystal] + Hhfac → Mo(hfac) + 0.5 H₂.", "r²SCAN+rVV10": 4.06, "rev-vdW-DF2": 4.42, "RPBE": 3.8}], "agreement": {"margin": 0.03, "all methods but RPBE": {"on_each_member's_sign": {"agree": 3, "disagree": 0}, "on_each_pair's_order": {"agree": 3, "disagree": 0}}, "all methods": {"on_each_member's_sign": {"agree": 3, "disagree": 0}, "on_each_pair's_order": {"agree": 3, "disagree": 0}}, "rev-vdW-DF2 against r²SCAN+rVV10": {"on_each_member's_sign": {"agree": 3, "disagree": 0}, "on_each_pair's_order": {"agree": 3, "disagree": 0}, "mean_difference": 0.44, "mean_absolute_difference_as_percent_of_the_mean_size": 9.6, "mean_absolute_difference_in_changes_between_members_as_percent_of_their_mean_size": 43.2}, "RPBE against r²SCAN+rVV10": {"on_each_member's_sign": {"agree": 3, "disagree": 0}, "on_each_pair's_order": {"agree": 3, "disagree": 0}, "mean_difference": -0.273, "mean_absolute_difference_as_percent_of_the_mean_size": 6.0, "mean_absolute_difference_in_changes_between_members_as_percent_of_their_mean_size": 15.9}}}]}